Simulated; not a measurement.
{"film": "amorphous In–Ti oxide (In:Ti = 5:1)", "defect": "one H in an oxygen vacancy", "series": "Single H atoms in oxygen vacancies in amorphous In–Ti oxide (In:Ti = 5:1), from site to site", "method": "Plane-wave PAW DFT in our DFT code, at the one k-point (¼, ¼, ¼) and at the film's own fixed lattice. r²SCAN found the structures, with the middle of a smooth cutoff at 330 eV in the searches and then at 540 eV. HSE06, DD-PBE0 and HISS are single points at those structures, at 510 eV. DD-PBE0 has 1/ε∞ = 0.24 of exact exchange, by the film's calculated ε∞, and HISS is a double range-separated hybrid. An even number of electrons was relaxed without spin, and then tested for a lower magnetic state in r²SCAN, but in the hybrids' single points only at saddles with a narrow gap, and where Ti has about a fifth or more of r²SCAN's highest filled level. \"HSE06, relaxed\" is no single point, but has each structure converged again in HSE06. At each charge DFT relaxed starting structures about the site, and for a full shell that stayed there a learned potential proposed more. The lowest form at the site was taken, which needn't be the lowest in the cell. Where hops were searched, it then settled, step by step, into any lower minimum that it reaches with its electrons kept, either over less than 0.2 eV or, if that minimum is no hop away, by a way no higher than its lowest hop. Values are for the settled form unless they say otherwise. No search was made for single electrons on one or two Ti ions, which r²SCAN may not hold. Only forms with the H on metal were searched, and a hydroxyl beside trapped electrons may lie lower, as one did by 1.1 eV in r²SCAN in a cell of amorphous SnO₂. Further electrons count as the defect's if a metal within 4.2 Å of the H has a good share of them, so their trap may be a new bond beside it. Some starts at −1 moved metals, an O or the H by 1 to 3 Å to make room for one, and how fast such a form arises is unknown. The learned potential followed up only the first round of those starts, and only where that gave a new or lower form. A hop moves an O or H by over 1.5 Å to another site, or changes what an H is bonded to. It keeps any trapped electrons at every minimum and saddle on its way, and in r²SCAN has a barrier back of at least 0.15 eV. Its barrier is r²SCAN's highest saddle over the start, with no zero-point energy or correction for images. Where it has several, those within 0.1 eV of that one were tested too, and some lower ones, as where its prefactor is large. Its rate adds the waiting time over any of them that lengthens the wait by a quarter or more in some method. An untested one may still be the slowest. A rate is along that one way, and counts no time in any minimum but the start. A hop's end may fall further. A single hop may be undone, so these aren't the activation energies of diffusion. Climbing-image nudged elastic bands (NEBs) ran towards the likeliest neighbouring minima. A saddle was sought at each hump, and any that converged was relaxed down both sides, until saddles, or NEBs with no hump, joined the two ends, or a few rounds had run. The lowest hops found are given, with each sort of end in turn. Rates are from harmonic transition-state theory with quantum modes and no thermal expansion, times Skodje and Truhlar's tunnelling factor for a parabolic barrier. A prefactor is one saddle's rate divided by exp(−barrier/kT), so it includes the zero-point energy, which the barrier leaves out. Every method's rate has r²SCAN's prefactor, in which any other mode within 15 cm⁻¹ of zero counts as 15. The modes are the whole cell's, at the lower cutoff. Structures and charges are r²SCAN's. A metal counts as bonded to O and to H within 2.65 and 2.45 Å for In and 2.55 and 2.3 Å for Ti. A bond to O is broken or made if it passes that by 0.15 Å on both sides. Coordinates are in Å from the O, the vacant site, the H or the middle of two H.", "film's_making": "The film is modelled by 6 cubic and periodic cells of 155 atoms, with no surface and no hydrogen of their own. They're fully oxidised (In at +3, Ti at +4), so no cation dopes them, and they have no carriers. A learned potential cooled each from a melt, at 30 K/ps from 1,900 to 700 K, at no pressure. Its cations began mixed at random, and cells so small can't show whether they would separate. 1 more of this film's cells was dropped for beginning to crystallise. r²SCAN relaxed the cells to zero pressure, though a cube keeps a shear stress, mostly of 1 to 2 GPa, and aged them: it put a vacancy (neutral, and +2) or a proton at each O, or a hydride beside each metal atom, relaxed, undid that and relaxed again, and kept forms that were over 0.04 eV lower with no O–O or metal–metal bond. A wider search can still find lower ones. A sputtered or ALD film isn't made so, and its structure may differ.", "known_errors": "A random sample of defects was repeated, across some tens of amorphous oxides of In or Sn with various other cations. At the same structures, 55 r²SCAN barriers differed in VASP by 0.04 eV (root mean square; 5% of their mean). Against the RPA at the same structures, 227 barriers differed by 14% of their mean in r²SCAN, 8% in HSE06, 7% in DD-PBE0 and 18% in HISS (root mean squares). On average r²SCAN's were 7% lower, and HISS's 7% higher. The following tests are of the same methods in amorphous In–Ga–Zn oxides, and not in this film. At 34 sites r²SCAN's search was repeated with twice the effort and another seed. Of their 50 lowest barriers, 37 stayed within 0.05 eV. The rest moved by a median of 24%, and three several-fold, mostly as the defect began in another form. At the full cutoff and with opposite finite differences, 12 hops' r²SCAN prefactors moved by 0.08 of a decade (root mean square; 20%), but the harmonic approximation itself wasn't tested. Converged again in cells eight times as large, in r²SCAN at the lower cutoff, 61 barriers moved by 0.10 eV (root mean square; 12% of their mean), and most where the defect rearranges the film widely. Nine more had saddles whose filled level lay over r²SCAN's conduction edge or within 0.3 eV of it, and at least four of those ionised. Even with their electrons kept at the defect, the nine fell by 25% on average (17% in HSE06 at those structures), and two by over 75%.", "lab_check": "Nothing that this method gives for defects in this film has been checked against measurements. Against six measured amorphous oxides with Sn or Mg, HSE06's gaps were on average 31% too narrow, and HISS's and DD-PBE0's 12 and 15% off (root mean squares). What follows is of the same method in oxides of In, Ga and Zn alone. We found no measured barrier or rate that is known to be this defect's, so these values are unchecked. Models of films' anneals and transistors' drift that were built on like calculations have missed their tests against measurements.", "cell": {"atoms": "In50 Ti10 O95", "side_Å": 12.64, "film's_density_g/cm³": 6.37}, "site": "cell 1, site 86 (In4), an O that was chosen at random, apart from its cell's others", "charges": [{"charge": "+1", "start": {"vacant_O_site_in_the_perfect_film,_which_isn't_the_chosen_one": {"its_metals_(and_how_many_O_each_has)": "Ti at 1.81 Å (6 O), In at 2.18 Å (5 O), In at 2.20 Å (6 O)", "Bader_charge_e": -1.2, "electron's_potential_energy_over_the_mean_at_O_eV": 0.4}, "hydrogen_is": "H on metal", "hydrogen": [{"nearest_O_Å": 2.412, "its_metals": "In at 1.76 Å (5 O), In at 2.07 Å (5 O)", "Bader_charge_e": -0.41}]}, "search": "87 relaxations at neighbouring places, 40 NEBs and 48 saddles", "ionising": "It can give electrons to the conduction band, as it becomes a hydroxyl. In r²SCAN the lowest such way found has its top 0.47 eV over the start. That is only an upper bound, and has no rate, since the band lies well over its true edge at this k-point.", "hops": [{"hop": "from H on metal to a hydroxyl", "saddles_on_the_way": 1, "H_moves_Å": [0.69], "film's_change": {"furthest_move": "O by 1.02 Å", "move_over_0.5_Å": "2 O", "bonds_broken": "2 In–O", "bonds_made": "3 In–O"}, "saddle": {"its_unstable_mode_moves_most": "H", "hydrogen": [{"nearest_O_Å": 1.451, "its_metals": "In at 1.83 Å (4 O), In at 2.30 Å (5 O)", "Bader_charge_e": 0.0}], "atoms_within_3.5_Å_of_the_moving_H_xyz": "H 0.00 0.00 0.00; O -1.12 0.59 -0.72; In 1.43 -0.31 1.10; In -0.59 2.15 0.60; O -0.55 -2.09 -1.79; O 2.61 1.19 -0.36; O -2.24 0.57 1.75; In -2.87 -0.39 -0.03; In -1.14 -0.17 -2.67; O 0.17 -1.43 2.67; O 0.48 2.13 2.40; O 0.31 3.15 -1.01; O 2.83 -1.73 0.38; O -2.42 -2.30 0.85; O 0.62 0.96 -3.27", "imaginary_wavenumber_cm⁻¹": 698}, "end": {"hydrogen_is": "a hydroxyl", "hydrogen": [{"nearest_O_Å": 0.986, "next_O_Å": 2.46, "between_those_O_Å": 2.83, "nearest_O's_metals": "In at 2.14 Å (6 O), In at 2.21 Å (6 O), In at 2.22 Å (5 O)", "Bader_charge_e": 0.51}], "trapped_electrons": {"of_the_highest_filled_level": "In with 4 O has 21% (and gains 0.74 e)"}}, "end_over_the_start_eV": {"r²SCAN": -0.13, "HSE06": -0.19, "DD-PBE0": -0.17, "HISS": 0.01, "HSE06, relaxed": -0.2}, "barrier_eV": {"r²SCAN": 0.42, "HSE06": 0.4, "DD-PBE0": 0.41, "HISS": 0.5, "HSE06, relaxed": 0.42}, "barrier's_range_across_methods": {"eV": 0.1, "percent_of_their_mean": 22}, "zero-point_change_eV": -0.06, "rates": {"100 °C": {"prefactor_THz": 75.0, "log10_of_the_rate_per_second": {"r²SCAN": 8.2, "HSE06": 8.4, "DD-PBE0": 8.3, "HISS": 7.1, "HSE06, relaxed": 8.2}, "range_in_decades": 1.3, "H's_rate_over_D's": 2.2}, "250 °C": {"prefactor_THz": 43.0, "log10_of_the_rate_per_second": {"r²SCAN": 9.6, "HSE06": 9.7, "DD-PBE0": 9.7, "HISS": 8.8, "HSE06, relaxed": 9.6}, "range_in_decades": 0.9, "H's_rate_over_D's": 1.7}, "400 °C": {"prefactor_THz": 33.0, "log10_of_the_rate_per_second": {"r²SCAN": 10.4, "HSE06": 10.5, "DD-PBE0": 10.4, "HISS": 9.8, "HSE06, relaxed": 10.4}, "range_in_decades": 0.7, "H's_rate_over_D's": 1.5}}, "notes": ["At the end, in r²SCAN, the highest filled level lies over the conduction edge or within 0.3 eV of it, so in a larger cell the band may take its electrons."]}, {"hop": "H moves among the metals", "saddles_on_the_way": 1, "H_moves_Å": [2.52], "film's_change": {"furthest_move": "O by 1.61 Å", "move_over_0.5_Å": "3 O and 2 In", "bonds_broken": "4 In–O", "bonds_made": "4 In–O and 1 Ti–O"}, "saddle": {"its_unstable_mode_moves_most": "H", "hydrogen": [{"nearest_O_Å": 2.277, "its_metals": "In at 1.71 Å (4 O), In at 2.40 Å (5 O)", "Bader_charge_e": -0.3}], "atoms_within_3.5_Å_of_the_moving_H_xyz": "H 0.00 0.00 0.00; In 1.22 0.73 0.93; O -0.93 -0.86 -1.89; In -1.19 -2.07 -0.26; O -1.40 1.88 -0.71; O -0.11 -0.16 2.63; O 2.53 0.02 -0.81; O -2.68 -1.00 0.85; O 0.05 -2.80 1.17; In -1.32 1.13 -2.63; O 2.02 2.52 -0.23; In -3.14 0.90 -0.08", "imaginary_wavenumber_cm⁻¹": 87}, "end": {"hydrogen_is": "H on metal", "hydrogen": [{"nearest_O_Å": 2.458, "its_metals": "In at 1.80 Å (5 O), In at 2.10 Å (5 O)", "Bader_charge_e": -0.41}]}, "end_over_the_start_eV": {"r²SCAN": 0.4, "HSE06": 0.52, "DD-PBE0": 0.51, "HISS": 0.68}, "barrier_eV": {"r²SCAN": 0.61, "HSE06": 0.61, "DD-PBE0": 0.61, "HISS": 0.68, "HSE06, relaxed": 0.59}, "barrier's_range_across_methods": {"eV": 0.09, "percent_of_their_mean": 14}, "zero-point_change_eV": -0.05, "rates": {"100 °C": {"prefactor_THz": 120.0, "log10_of_the_rate_per_second": {"r²SCAN": 5.8, "HSE06": 5.8, "DD-PBE0": 5.8, "HISS": 5.0, "HSE06, relaxed": 6.2}, "range_in_decades": 1.2, "H's_rate_over_D's": 1.1}, "250 °C": {"prefactor_THz": 110.0, "log10_of_the_rate_per_second": {"r²SCAN": 8.2, "HSE06": 8.1, "DD-PBE0": 8.2, "HISS": 7.5, "HSE06, relaxed": 8.4}, "range_in_decades": 0.8, "H's_rate_over_D's": 1.1}, "400 °C": {"prefactor_THz": 110.0, "log10_of_the_rate_per_second": {"r²SCAN": 9.5, "HSE06": 9.4, "DD-PBE0": 9.4, "HISS": 9.0, "HSE06, relaxed": 9.6}, "range_in_decades": 0.7, "H's_rate_over_D's": 1.1}}, "notes": ["At the end, relaxing in HSE06 led to another structure, with a move of 1.5 Å, so that has no value.", "In HISS there is little or no barrier back, so the end wouldn't last."]}, {"hop": "from H on metal to a hydroxyl", "saddles_on_the_way": 3, "H_moves_Å": [2.74], "film's_change": {"furthest_move": "O by 0.69 Å", "move_over_0.5_Å": "5 O and 1 In", "bonds_broken": "3 In–O", "bonds_made": "6 In–O and 1 Ti–O"}, "saddle": {"its_unstable_mode_moves_most": "H", "hydrogen": [{"nearest_O_Å": 1.456, "its_metals": "In at 1.81 Å (3 O), In at 2.26 Å (4 O)", "Bader_charge_e": -0.04}], "atoms_within_3.5_Å_of_the_moving_H_xyz": "H 0.00 0.00 0.00; O 1.22 0.31 -0.73; In -0.14 -1.45 1.08; In -1.93 1.08 0.51; O -1.10 2.25 -1.05; O -2.65 -0.39 -0.76; O 1.24 -2.56 0.01; Ti 2.57 1.26 0.01; O -1.00 1.30 2.40; In 1.15 0.18 -2.80; O 1.12 -1.06 2.78; O 2.63 1.12 1.78; O -0.79 0.00 -3.37; O 1.78 2.96 -0.17", "imaginary_wavenumber_cm⁻¹": 1050}, "end": {"hydrogen_is": "a hydroxyl", "hydrogen": [{"nearest_O_Å": 1.011, "next_O_Å": 1.65, "between_those_O_Å": 2.66, "nearest_O's_metals": "Ti at 1.97 Å (5 O), In at 2.17 Å (5 O)", "Bader_charge_e": 0.62}], "trapped_electrons": {"of_the_highest_filled_level": "In with 3 O has 27% (and gains 0.78 e), In with 5 O has 10% (and gains 0.26 e)", "closest_of_those_metals": "In–In at 2.88 Å, against 3.14 in the perfect film"}}, "end_over_the_start_eV": {"r²SCAN": -0.31, "HSE06": -0.33, "DD-PBE0": -0.32, "HISS": -0.06, "HSE06, relaxed": -0.44}, "barrier_eV": {"r²SCAN": 0.93, "HSE06": 0.88, "DD-PBE0": 0.89, "HISS": 1.03, "HSE06, relaxed": 0.78}, "barrier's_range_across_methods": {"eV": 0.25, "percent_of_their_mean": 27}, "zero-point_change_eV": -0.08, "rates": {"100 °C": {"prefactor_THz": 2500.0, "log10_of_the_rate_per_second": {"r²SCAN": 2.8, "HSE06": 3.5, "DD-PBE0": 3.3, "HISS": 1.5, "HSE06, relaxed": 4.9}, "range_in_decades": 3.3, "H's_rate_over_D's": 2.7}, "250 °C": {"prefactor_THz": 1200.0, "log10_of_the_rate_per_second": {"r²SCAN": 6.1, "HSE06": 6.6, "DD-PBE0": 6.5, "HISS": 5.2, "HSE06, relaxed": 7.6}, "range_in_decades": 2.4, "H's_rate_over_D's": 1.9}, "400 °C": {"prefactor_THz": 920.0, "log10_of_the_rate_per_second": {"r²SCAN": 8.0, "HSE06": 8.3, "DD-PBE0": 8.3, "HISS": 7.3, "HSE06, relaxed": 9.1}, "range_in_decades": 1.9, "H's_rate_over_D's": 1.7}}}]}], "note_on_the_runs": "A run of rough relaxations has up to four, with the time of all and the steps of the longest.", "run_times": ["rough r²SCAN relaxations of a search, in our DFT code, 25 runs (155 atoms): 498 to 1,539 s each on 4 vCPUs (AMD EPYC, AMD EPYC 9755, Intel Xeon).", "rough r²SCAN bands, with their saddles and descents, in our DFT code, 40 runs (155 atoms): 205 to 6,413 s each on 4 vCPUs (AMD EPYC, AMD EPYC 9755, Intel Xeon).", "r²SCAN saddle search and single point, in our DFT code, 4 runs (155 atoms): 405 to 1,157 s each on 8 vCPUs (AMD EPYC, Intel Xeon).", "single points in HSE06, DD-PBE0, HISS, with the search for lower states, in our DFT code, 6 runs (155 atoms): 42 to 119 s each on one H100.", "HSE06 saddle search and single point, in our DFT code, 3 runs (155 atoms): 37 to 59 s each on one H100.", "r²SCAN relaxation and single point, in our DFT code, 3 runs (155 atoms): 316 to 615 s each on 8 vCPUs (AMD EPYC, Intel Xeon).", "HSE06 relaxation and single point, in our DFT code, 3 runs (155 atoms): 28 to 47 s each on one H100.", "the whole cell's rough r²SCAN force constants, by finite differences, in our DFT code, 6 runs (155 atoms): 149 to 206 s each on one H100.", "single points in r²SCAN, HSE06, DD-PBE0, HISS, with the search for lower states, in our DFT code, 3 runs (155 atoms): 44 to 66 s each on one H100."]}